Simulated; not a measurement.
{"series": "Mn at the Σ5 (210)[001] symmetric tilt boundary of fcc metals", "what_changes": "the host", "about": "These values are gathered from the members' own records, and the series may have further members that aren't given here. A pair of members is compared in the methods that have both. The methods disagree on it if two put it in opposite orders, each by more than any stated margin, and it's otherwise too close to tell if one is within that margin. Signs are counted likewise. A percentage is null where the mean size is within the margin. Agreement between methods doesn't show that they're right.", "quantities": [{"quantity": "segregation energy, in eV: the guest's lowest form at the boundary less its lowest in the bulk, so negative where it's bound", "methods_and_checks": ["r²SCAN relaxations, from a learned potential's search, with the other methods as single points on those structures, scaled to their own lattices. They're at 0 K, with one guest in a small periodic cell. In our tests on 14 cases in metals, twice the area moved the lowest segregation energy by 0.04 eV on average (6% of the mean size, and at most 0.20 eV), and the change in the work of separation by 0.05 eV on average (5% of the mean size, and at most 0.39 eV). Harder searches on other potentials found a form over 0.05 eV lower, in the bulk or at the boundary, in none of 40 random cases, and on the faces in 1 of 40. This sort missed its lab check, of segregation energies in metals. Differences between guests' enthalpies in one metal were off by 0.43 eV, or 139% of their measured size. The median of three of our higher-energy boundaries stood for a polycrystal. Ours is the lowest site's energy at 0 K, while a measurement is made hot, and averages over many sites."], "members": [{"member": "Cu", "r²SCAN": -0.3, "PBEsol": -0.17, "RPBE": -0.18}, {"member": "Rh", "r²SCAN": -0.1}, {"member": "Ir", "r²SCAN": -0.11}]}, {"quantity": "change in the ideal work of separation, in eV for each guest, when the boundary is parted into two free faces, with the guest in its lowest form on or just under either face", "methods_and_checks": ["r²SCAN relaxations, from a learned potential's search, with the other methods as single points on those structures, scaled to their own lattices. They're at 0 K, with one guest in a small periodic cell. In our tests on 14 cases in metals, twice the area moved the lowest segregation energy by 0.04 eV on average (6% of the mean size, and at most 0.20 eV), and the change in the work of separation by 0.05 eV on average (5% of the mean size, and at most 0.39 eV). Harder searches on other potentials found a form over 0.05 eV lower, in the bulk or at the boundary, in none of 40 random cases, and on the faces in 1 of 40. This sort passed its lab check, of the sign of a guest's effect on cohesion in metals. Most of those measurements are loose, and the size of the change is unchecked."], "members": [{"member": "Cu", "r²SCAN": 0.08, "PBEsol": 0.24, "RPBE": 0.29}, {"member": "Rh", "r²SCAN": -0.5}, {"member": "Ir", "r²SCAN": -0.87}]}]}